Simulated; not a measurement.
{"subject": "Diffusion of Bi along the Σ11 (113)[1-10] symmetric tilt boundary of Ir (fcc)", "series": ["Solutes and the host's own atoms diffusing along the Σ11 (113)[1-10] symmetric tilt boundary of Ir (fcc), in which the moving element changes", "Diffusion of Bi along grain boundaries of Ir (fcc), in which the boundary changes", "Diffusion of Bi along the Σ11 (113)[1-10] symmetric tilt boundary of metals, in which the host changes"], "method": "Plane-wave PAW r²SCAN, at a cutoff of 570 eV, with no spin–orbit coupling, zero-point energy, tunnelling or entropy. The periodic cell has 154 sites and one defect, 9.0 Å from its images. Its size is fixed, as are the atoms at its second boundary, 12.9 Å away. The perfect crystal's cell has 108 sites, and meshes that are about as dense. A learned potential proposed the defect's forms and the hops between them, some of several atoms at once, within about 4.5 Å of the boundary. An optimiser of ours then relaxed on r²SCAN's forces the forms that might be lowest, and the forms and saddles of the lowest routes, aiming at 0.03 eV/Å, on 4 k-points and with a Gaussian smearing of 0.25 eV. Those runs had no spin. It passed by those of the host's hops that the potential, corrected by the case's DFT results, put about 0.3 eV or more under their route's top. Hops in which atoms pass from site to site in a ring round the cell were left out. Each relaxed hop was traced from end to end, in steps that move no atom by more than about 1 Å, so a short one may have no points but its ends and its top. No frequencies were calculated. Each energy is a single point on 28 k-points, with a search for lower electronic states, extrapolated from a smearing of 0.15 eV. There the program solves a few k-points and interpolates to the rest, and the search's trials take a coarser mesh. The other methods are such single points on r²SCAN's deciding structures, on 28 k-points, scaled to their own volume of Ir: PBEsol (330 eV, lengths × 0.9959) and RPBE (330 eV, lengths × 1.011). Lengths, charges and moments are r²SCAN's. A route is a chain of hops that carries Bi on without end, at least partly along the named direction, and its migration barrier is its highest point over that defect's lowest form. A guest and its vacancy or extra atom travel together, within about half the cell's width, so routes on which they part are left out. Each activation energy counts from the lowest state in its own cell, so where the boundary binds the mover it can have a higher one than the crystal and still carry more. An activation energy adds the cost of forming that defect from the lowest state of Bi in the same cell, with the host's atoms taken from or given to the perfect crystal.", "known_errors": "In random cases without a gap, a second search, twice as hard and on another potential, changed the easiest direction's value by 0.03 eV on average (2% of the mean value), and by over 0.1 eV in 4 of 32, and the other direction's by 0.02 eV on average (1% of the mean value), and by over 0.1 eV in 3 of 32. In tests, mostly of metals' grain boundaries, a new search in a cell of about twice the area changed the easiest direction's value by 0.15 eV on average (8% of the mean value), and by over 0.1 eV in 7 of 12, and the other direction's by 0.13 eV on average (6% of the mean value), and by over 0.1 eV in 3 of 11. One ordered boundary or interface at 0 K isn't a real one, which is more disordered and has many routes.", "lab_check": "This sort missed its lab check, of activation energies in metals. Differences between guests in one metal were off by 0.41 eV, or 148% of their measured size. Differences between metals' self-diffusion were off by 0.50 eV, or 54% of their measured size. Most guests' measurements are of the triple product, which includes segregation, and were compared with the route's top over the guest in the perfect crystal. The median of three of our higher-energy boundaries stood for a polycrystal. Each was taken in its easiest direction, though a real polycrystal needs the harder ones too.", "clean_boundary": {"method": "r²SCAN", "crystal": "fcc", "sigma": 11, "disorientation_deg": 50.48, "energy_J_m2": 0.605, "excess_volume_A": 0.13, "work_of_separation_J_m2": 5.66, "roomiest_hole_radius_A": 2.08, "roomiest_hole_radius_in_the_bulk_A": 1.92, "repeat_in_coincidence_cells": 1, "found_by": "A search of 2,755 trials on interatomic potentials, ranked by the learned PET-MAD, varied the grains' slide, the boundary's number of atoms and its repeat, at the crystal's composition. r²SCAN relaxed the lowest candidates, and this is the lowest of those that ended soundly, or the simplest that ties with it."}, "in_the_perfect_crystal": [{"defect": "Bi on a site", "searched": {"PET-MAD": {"starts": 5, "forms": 1}, "r²SCAN": {"forms": 1}}, "forms": [{"form": "A", "Bi": {"neighbours_A": {"Ir": [2.79, 2.79, 2.79, 2.79, 2.79, 2.79, 2.79, 2.79, 2.79, 2.79, 2.79, 2.79]}, "next_atom_beyond_those_A": 3.84, "Voronoi_volume_A3": 15.4, "from_the_nearest_Ir_site_A": 0.0, "Bader_charge_e": 0.94}, "over_the_lowest_form_eV": {"r²SCAN": 0.0}}], "lowest_form_over_the_lowest_state_of_Bi_here_eV": {"r²SCAN": 0.0, "PBEsol": 0.0, "RPBE": 0.0}}, {"defect": "Bi in place of Ir, with one Ir vacancy", "searched": {"PET-MAD": {"starts": 20, "forms": 4, "paths": 8}, "r²SCAN": {"forms": 2, "paths": 2}}, "forms": [{"form": "A", "Bi": {"neighbours_A": {"Ir": [2.69, 2.69, 2.69, 2.69, 2.8, 2.8, 2.91, 2.91, 2.91, 2.91, 3.01]}, "next_atom_beyond_those_A": 3.63, "Voronoi_volume_A3": 17.2, "from_the_nearest_Ir_site_A": 0.28, "Bader_charge_e": 0.91}, "emptiest_Ir_site_before_it_was_emptied": {"neighbours_A": {"Ir": [2.72, 2.72, 2.72, 2.72, 2.72, 2.72, 2.72, 2.72, 2.72, 2.72, 2.72, 2.72]}, "next_atom_beyond_those_A": 3.84, "Voronoi_volume_A3": 14.2}, "nearest_atom_to_that_site_now_A": 2.44, "Bi_to_that_A": 2.44, "over_the_lowest_form_eV": {"r²SCAN": 0.0}}, {"form": "B", "Bi": {"neighbours_A": {"Ir": [2.78, 2.78, 2.78, 2.79, 2.79, 2.8, 2.8, 2.8, 2.8, 2.8, 2.81, 2.82]}, "next_atom_beyond_those_A": 3.83, "Voronoi_volume_A3": 15.5, "from_the_nearest_Ir_site_A": 0.02, "Bader_charge_e": 0.92}, "emptiest_Ir_site_before_it_was_emptied": {"neighbours_A": {"Ir": [2.72, 2.72, 2.72, 2.72, 2.72, 2.72, 2.72, 2.72, 2.72, 2.72, 2.72, 2.72]}, "next_atom_beyond_those_A": 3.84, "Voronoi_volume_A3": 14.2}, "nearest_atom_to_that_site_now_A": 2.62, "Bi_to_that_A": 4.69, "over_the_lowest_form_eV": {"r²SCAN": 0.84}}], "lowest_form_over_the_lowest_state_of_Bi_here_eV": {"r²SCAN": 0.76, "PBEsol": 0.99, "RPBE": 0.71}, "main_hops": [{"hop": 1, "between_forms": ["A", "A"], "atoms_that_move_A": [["Bi", 2.16]], "Bi_at_the_top": {"neighbours_A": {"Ir": [2.54, 2.54, 2.54, 2.54]}, "next_atom_beyond_those_A": 3.05, "Voronoi_volume_A3": 18.8, "Bader_charge_e": 0.98}, "top_over_its_two_ends_eV": {"r²SCAN": [0.61, 0.61]}, "top_over_the_lowest_form_eV": {"r²SCAN": 0.61}}, {"hop": 2, "between_forms": ["A", "B"], "atoms_that_move_A": [["Ir", 2.58]], "Ir_at_the_top": {"neighbours_A": {"Ir": [2.48, 2.48, 2.5, 2.51]}, "next_atom_beyond_those_A": 2.83, "Voronoi_volume_A3": 17.8, "Bader_charge_e": 0.05}, "top_over_its_two_ends_eV": {"r²SCAN": [2.73, 1.89]}, "top_over_the_lowest_form_eV": {"r²SCAN": 2.73}}], "lowest_route_in_any_direction": {"hops_in_a_repeat": 7, "repeat_A": 2.72, "highest_hop": 2, "migration_barrier_eV": {"r²SCAN": 2.73, "PBEsol": 2.85, "RPBE": 2.54}}}, {"defect": "Bi as an interstitial, or on a site beside an interstitial Ir atom", "not_calculated": "The learned potential put this defect's forms, and any routes that it found, over 1 eV above another's."}], "at_the_boundary": [{"defect": "Bi on a site", "searched": {"PET-MAD": {"starts": 20, "forms": 4}, "r²SCAN": {"forms": 2}}, "forms": [{"form": "A", "Bi": {"height_A": 0.0, "neighbours_A": {"Ir": [2.78, 2.78, 2.8, 2.8, 2.82, 2.82, 2.82, 2.82, 2.9, 2.9, 2.91, 2.91]}, "next_atom_beyond_those_A": 3.81, "Voronoi_volume_A3": 16.4, "from_the_nearest_Ir_site_A": 0.12, "Bader_charge_e": 0.91}, "over_the_lowest_form_eV": {"r²SCAN": 0.0}}], "lowest_form_over_the_lowest_state_of_Bi_here_eV": {"r²SCAN": 0.23, "PBEsol": 0.08, "RPBE": 0.26}}, {"defect": "Bi in place of Ir, with one Ir vacancy", "searched": {"PET-MAD": {"starts": 103, "forms": 86, "paths": 361}, "r²SCAN": {"forms": 16, "paths": 10, "further_tops_looked_at": 4}}, "forms": [{"form": "A", "Bi": {"height_A": 0.02, "neighbours_A": {"Ir": [2.59, 2.67, 2.67]}, "next_atom_beyond_those_A": 3.0, "Voronoi_volume_A3": 19.9, "from_the_nearest_Ir_site_A": 1.27, "Bader_charge_e": 0.99}, "emptiest_Ir_site_before_it_was_emptied": {"height_A": 1.29, "neighbours_A": {"Ir": [2.58, 2.67, 2.67, 2.67, 2.67, 2.68, 2.72, 2.72, 2.76, 2.76, 2.8]}, "next_atom_beyond_those_A": 3.75, "Voronoi_volume_A3": 14.6}, "nearest_atom_to_that_site_now_A": 1.31, "Bi_to_that_A": 1.31, "over_the_lowest_form_eV": {"r²SCAN": 0.0}}, {"form": "B", "Bi": {"height_A": 0.08, "neighbours_A": {"Ir": [2.73, 2.75, 2.79, 2.82, 2.82, 2.85, 2.87, 2.87, 2.9, 2.9, 2.91]}, "next_atom_beyond_those_A": 3.78, "Voronoi_volume_A3": 17.5, "from_the_nearest_Ir_site_A": 0.13, "Bader_charge_e": 0.86}, "emptiest_Ir_site_before_it_was_emptied": {"height_A": 1.29, "neighbours_A": {"Ir": [2.58, 2.67, 2.67, 2.67, 2.67, 2.68, 2.72, 2.72, 2.76, 2.76, 2.8]}, "next_atom_beyond_those_A": 3.75, "Voronoi_volume_A3": 14.6}, "nearest_atom_to_that_site_now_A": 2.57, "Bi_to_that_A": 2.65, "over_the_lowest_form_eV": {"r²SCAN": 1.13}}, {"form": "C", "Bi": {"height_A": 1.14, "neighbours_A": {"Ir": [2.57, 2.7, 2.71, 2.78, 2.8, 2.85, 2.9, 2.91, 2.92, 2.94]}, "next_atom_beyond_those_A": 3.51, "Voronoi_volume_A3": 17.8, "from_the_nearest_Ir_site_A": 0.25, "Bader_charge_e": 0.89}, "emptiest_Ir_site_before_it_was_emptied": {"height_A": 0.0, "neighbours_A": {"Ir": [2.72, 2.72, 2.74, 2.74, 2.74, 2.74, 2.76, 2.76, 2.76, 2.76, 2.8, 2.8]}, "next_atom_beyond_those_A": 3.9, "Voronoi_volume_A3": 15.0}, "nearest_atom_to_that_site_now_A": 2.52, "Bi_to_that_A": 2.52, "over_the_lowest_form_eV": {"r²SCAN": 1.21}}, {"form": "D", "Bi": {"height_A": 1.21, "neighbours_A": {"Ir": [2.6, 2.76, 2.78, 2.78, 2.79, 2.79, 2.82, 2.83, 2.84, 2.84, 2.85]}, "next_atom_beyond_those_A": 3.72, "Voronoi_volume_A3": 16.0, "from_the_nearest_Ir_site_A": 0.09, "Bader_charge_e": 0.89}, "emptiest_Ir_site_before_it_was_emptied": {"height_A": 1.29, "neighbours_A": {"Ir": [2.58, 2.67, 2.67, 2.67, 2.67, 2.68, 2.72, 2.72, 2.76, 2.76, 2.8]}, "next_atom_beyond_those_A": 3.75, "Voronoi_volume_A3": 14.6}, "nearest_atom_to_that_site_now_A": 2.51, "Bi_to_that_A": 3.67, "over_the_lowest_form_eV": {"r²SCAN": 1.66}}, {"form": "E", "Bi": {"height_A": 0.0, "neighbours_A": {"Ir": [2.77, 2.78, 2.81, 2.82, 2.82, 2.82, 2.82, 2.82, 2.89, 2.9, 2.91, 2.93]}, "next_atom_beyond_those_A": 3.8, "Voronoi_volume_A3": 16.4, "from_the_nearest_Ir_site_A": 0.12, "Bader_charge_e": 0.89}, "emptiest_Ir_site_before_it_was_emptied": {"height_A": 1.29, "neighbours_A": {"Ir": [2.58, 2.67, 2.67, 2.67, 2.67, 2.68, 2.72, 2.72, 2.76, 2.76, 2.8]}, "next_atom_beyond_those_A": 3.75, "Voronoi_volume_A3": 14.6}, "nearest_atom_to_that_site_now_A": 2.51, "Bi_to_that_A": 4.79, "over_the_lowest_form_eV": {"r²SCAN": 1.67}}, {"form": "F", "Bi": {"height_A": 0.0, "neighbours_A": {"Ir": [2.78, 2.79, 2.79, 2.79, 2.84, 2.84, 2.85, 2.85, 2.86, 2.87, 2.95, 2.95]}, "next_atom_beyond_those_A": 3.78, "Voronoi_volume_A3": 16.5, "from_the_nearest_Ir_site_A": 0.12, "Bader_charge_e": 0.92}, "emptiest_Ir_site_before_it_was_emptied": {"height_A": 0.0, "neighbours_A": {"Ir": [2.72, 2.72, 2.74, 2.74, 2.74, 2.74, 2.76, 2.76, 2.76, 2.76, 2.8, 2.8]}, "next_atom_beyond_those_A": 3.9, "Voronoi_volume_A3": 15.0}, "nearest_atom_to_that_site_now_A": 2.54, "Bi_to_that_A": 5.38, "over_the_lowest_form_eV": {"r²SCAN": 1.74}}], "lowest_form_over_the_lowest_state_of_Bi_here_eV": {"r²SCAN": 0.0, "PBEsol": 0.0, "RPBE": 0.0}, "main_hops": [{"hop": 1, "between_forms": ["C", "B"], "atoms_that_move_A": [["Bi", 2.4]], "Bi_at_the_top": {"height_A": 0.65, "neighbours_A": {"Ir": [2.51, 2.52, 2.55, 2.63, 2.95, 3.01, 3.05]}, "next_atom_beyond_those_A": 3.42, "Voronoi_volume_A3": 19.5, "Bader_charge_e": 0.94}, "top_over_its_two_ends_eV": {"r²SCAN": [0.74, 0.81]}, "top_over_the_lowest_form_eV": {"r²SCAN": 1.95}}, {"hop": 2, "between_forms": ["D", "one that isn't listed"], "atoms_that_move_A": [["Ir", 2.45]], "Ir_at_the_top": {"height_A": 0.11, "neighbours_A": {"Ir": [2.5, 2.56, 2.67, 2.7, 2.8], "Bi": [2.98]}, "next_atom_beyond_those_A": 3.18, "Voronoi_volume_A3": 18.7, "Bader_charge_e": 0.02}, "top_over_the_lowest_form_eV": {"r²SCAN": 2.59}}, {"hop": 3, "between_forms": ["A", "D"], "atoms_that_move_A": [["Ir", 2.7], ["Bi", 1.23]], "Bi_at_the_top": {"height_A": 1.19, "neighbours_A": {"Ir": [2.56, 2.69, 2.74, 2.77, 2.77, 2.78, 2.84, 2.85, 2.87, 2.88, 2.99]}, "next_atom_beyond_those_A": 3.58, "Voronoi_volume_A3": 16.0, "Bader_charge_e": 0.92}, "top_over_its_two_ends_eV": {"r²SCAN": [2.66, 1.01]}, "top_over_the_lowest_form_eV": {"r²SCAN": 2.66}}, {"hop": 4, "between_forms": ["E", "F"], "atoms_that_move_A": [["Ir", 2.76]], "Ir_at_the_top": {"height_A": 0.69, "neighbours_A": {"Ir": [2.38, 2.49, 2.5, 2.81, 2.82, 2.85, 2.98]}, "next_atom_beyond_those_A": 3.4, "Voronoi_volume_A3": 18.2, "Bader_charge_e": 0.11}, "top_over_its_two_ends_eV": {"r²SCAN": [1.84, 1.77]}, "top_over_the_lowest_form_eV": {"r²SCAN": 3.51}}], "lowest_route_along_[1-10]": {"hops_in_a_repeat": 6, "repeat_A": {"[1-10]": 2.72, "[33-2]": 0.0}, "highest_hop": 3, "migration_barrier_eV": {"r²SCAN": 2.66, "PBEsol": 2.79, "RPBE": 2.57}}, "lowest_route_along_[33-2]": {"hops_in_a_repeat": 15, "repeat_A": {"[1-10]": 1.36, "[33-2]": 4.51}, "highest_hop": 4, "migration_barrier_eV": {"r²SCAN": 3.51, "PBEsol": 3.69, "RPBE": 3.31}}}, {"defect": "Bi as an interstitial, or on a site beside an interstitial Ir atom", "not_calculated": "The learned potential put this defect's forms, and any routes that it found, over 1 eV above another's."}], "result": {"in the perfect crystal": {"carried_in_r²SCAN_by": "Bi in place of Ir, with one Ir vacancy", "activation_energy_eV": {"r²SCAN": 3.49, "PBEsol": 3.83, "RPBE": 3.26}}, "along [1-10]": {"carried_in_r²SCAN_by": "Bi in place of Ir, with one Ir vacancy", "activation_energy_eV": {"r²SCAN": 2.66, "PBEsol": 2.79, "RPBE": 2.57}}, "along [33-2]": {"carried_in_r²SCAN_by": "Bi in place of Ir, with one Ir vacancy", "activation_energy_eV": {"r²SCAN": 3.51, "PBEsol": 3.69, "RPBE": 3.31}}, "segregation_energy_eV_negative_if_bound": {"r²SCAN": -0.97, "PBEsol": -0.87, "RPBE": -1.0}, "easiest_top_over_the_lowest_state_in_the_perfect_crystal_eV": {"r²SCAN": 1.69, "PBEsol": 1.92, "RPBE": 1.56}, "easiest_direction_less_the_perfect_crystal_eV": {"r²SCAN": -0.83, "PBEsol": -1.04, "RPBE": -0.69}, "agreement": "The methods agree on the sign. In r²SCAN, PBEsol and RPBE the activation energy is lower along the boundary. They span 0.35 eV, or 34% of the largest.", "with_the_segregation_energy_counted": {"about": "That difference plus the segregation energy is the change in the activation energy of the flux of Bi, while it's dilute and in equilibrium with the perfect crystal. A strongly bound one soon fills its sites, and then gains less.", "easiest_direction_less_the_perfect_crystal_eV": {"r²SCAN": -1.8, "PBEsol": -1.91, "RPBE": -1.69}, "agreement": "The methods agree on the sign. In r²SCAN, PBEsol and RPBE that flux has a lower activation energy along the boundary. They span 0.22 eV, or 12% of the largest."}, "log10_rates": {"about": "The common logarithm of (kT/h) exp(−E/kT), per second, with that activation energy as E. The prefactor is assumed, and entropies and correlation are left out, so it may be off by a few powers of ten.", "at_100_C": {"easiest direction": {"r²SCAN": -23.0, "PBEsol": -24.8, "RPBE": -21.8, "spread": 3.0}, "perfect crystal": {"r²SCAN": -34.2, "PBEsol": -38.8, "RPBE": -31.1, "spread": 7.7}}, "at_400_C": {"easiest direction": {"r²SCAN": -6.8, "PBEsol": -7.7, "RPBE": -6.1, "spread": 1.6}, "perfect crystal": {"r²SCAN": -13.0, "PBEsol": -15.5, "RPBE": -11.3, "spread": 4.2}}}}, "structures": {"of": "Bi in place of Ir, with one Ir vacancy, at the boundary, relaxed in r²SCAN", "cell_A": [[9.5158, -4.5086, 0.0], [0.0, 9.0173, 0.0], [0.0, 0.0, 25.7641]], "boundary_at_z_A": 12.88, "symbols": "Ir Ir Ir Ir Ir Ir Ir Ir Ir Ir Ir Ir Ir Ir Ir Ir Ir Ir Ir Ir Ir Ir Ir Ir Ir Ir Ir Ir Ir Ir Ir Ir Ir Ir Ir Ir Ir Ir Ir Ir Ir Ir Ir Ir Ir Ir Ir Ir Ir Ir Ir Ir Ir Ir Ir Ir Ir Ir Ir Ir Ir Ir Ir Ir Ir Ir Ir Ir Ir Ir Ir Ir Ir Ir Ir Ir Ir Ir Ir Ir Ir Ir Ir Ir Ir Ir Ir Ir Ir Ir Ir Ir Ir Ir Ir Ir Ir Ir Ir Ir Ir Ir Ir Ir Ir Ir Ir Ir Ir Ir Ir Ir Ir Ir Ir Ir Ir Ir Ir Ir Ir Ir Ir Ir Ir Ir Ir Ir Ir Ir Ir Ir Ir Ir Ir Ir Ir Ir Ir Ir Ir Ir Ir Ir Ir Ir Ir Ir Ir Ir Ir Ir Bi", "lowest_form_A": [[0.68, 2.23, 0.0], [2.04, 0.2, 1.29], [2.04, 0.2, 24.47], [2.04, 6.74, 0.0], [3.4, 4.71, 1.29], [3.4, 4.71, 24.47], [3.4, 2.23, 0.0], [4.76, 0.2, 1.29], [4.76, 0.2, 24.47], [4.76, 6.74, 0.0], [6.12, 4.71, 1.29], [6.12, 4.71, 24.47], [6.12, 2.23, 0.0], [7.48, 0.2, 1.29], [7.48, 0.2, 24.47], [7.48, 6.74, 0.0], [8.84, 4.71, 1.29], [8.84, 4.71, 24.47], [8.84, 2.23, 0.0], [10.2, 0.2, 1.29], [10.2, 0.2, 24.47], [2.04, 2.67, 2.34], [0.68, 0.62, 3.56], [3.4, 3.07, 4.69], [2.04, 1.03, 5.87], [2.04, 3.49, 7.03], [0.69, 1.45, 8.19], [3.38, 3.89, 9.34], [2.04, 1.85, 10.54], [3.5, 2.16, 12.88], [2.04, 1.85, 15.22], [3.38, 3.89, 16.42], [0.69, 1.45, 17.58], [2.04, 3.49, 18.74], [2.04, 1.03, 19.9], [3.4, 3.07, 21.07], [0.68, 0.62, 22.21], [2.04, 2.67, 23.42], [3.4, 7.18, 2.34], [2.04, 5.13, 3.56], [4.76, 7.58, 4.7], [3.4, 5.53, 5.87], [3.4, 7.99, 7.02], [2.04, 5.95, 8.22], [4.76, 8.4, 9.32], [3.39, 6.34, 10.53], [3.42, 8.83, 11.57], [4.75, 6.77, 12.88], [3.43, 8.83, 14.19], [3.4, 6.34, 15.23], [4.76, 8.4, 16.44], [2.04, 5.95, 17.54], [3.4, 7.99, 18.75], [3.4, 5.54, 19.89], [4.76, 7.58, 21.07], [2.04, 5.13, 22.2], [3.4, 7.18, 23.42], [4.76, 2.67, 2.34], [3.4, 0.62, 3.56], [6.11, 3.07, 4.71], [4.76, 1.03, 5.86], [4.76, 3.49, 7.02], [3.39, 1.45, 8.19], [6.12, 3.9, 9.32], [4.74, 1.87, 10.52], [4.76, 4.3, 11.58], [6.14, 2.28, 12.88], [4.76, 4.3, 14.18], [4.75, 1.87, 15.25], [6.12, 3.9, 16.44], [3.39, 1.45, 17.58], [4.76, 3.49, 18.74], [4.76, 1.03, 19.9], [6.11, 3.07, 21.06], [3.4, 0.62, 22.21], [4.76, 2.67, 23.42], [6.12, 7.18, 2.35], [4.76, 5.13, 3.56], [7.48, 7.58, 4.71], [6.12, 5.54, 5.87], [6.12, 7.99, 7.01], [4.76, 5.95, 8.2], [7.48, 8.4, 9.32], [6.11, 6.35, 10.54], [6.12, 8.82, 11.59], [7.46, 6.79, 12.88], [6.12, 8.82, 14.18], [6.11, 6.35, 15.22], [7.48, 8.41, 16.44], [4.76, 5.95, 17.57], [6.12, 7.99, 18.75], [6.12, 5.53, 19.9], [7.49, 7.58, 21.06], [4.76, 5.13, 22.21], [6.12, 7.18, 23.42], [7.48, 2.67, 2.35], [6.12, 0.62, 3.56], [8.83, 3.07, 4.7], [7.48, 1.02, 5.87], [7.48, 3.48, 7.01], [6.11, 1.43, 8.19], [8.84, 3.89, 9.32], [7.48, 1.84, 10.54], [7.48, 4.31, 11.59], [8.85, 2.26, 12.88], [7.48, 4.31, 14.18], [7.48, 1.84, 15.22], [8.84, 3.9, 16.44], [6.11, 1.43, 17.57], [7.48, 3.48, 18.75], [7.48, 1.02, 19.9], [8.84, 3.07, 21.07], [6.12, 0.62, 22.21], [7.48, 2.67, 23.42], [8.84, 7.18, 2.34], [7.48, 5.13, 3.56], [10.2, 7.58, 4.69], [8.84, 5.54, 5.86], [8.84, 8.0, 7.02], [7.48, 5.94, 8.19], [10.22, 8.4, 9.34], [8.85, 6.38, 10.52], [8.84, 8.81, 11.58], [10.1, 6.67, 12.88], [8.84, 8.81, 14.18], [8.85, 6.38, 15.24], [10.22, 8.4, 16.42], [7.48, 5.94, 17.57], [8.84, 8.0, 18.74], [8.84, 5.54, 19.9], [10.2, 7.58, 21.07], [7.48, 5.13, 22.21], [8.84, 7.18, 23.42], [10.2, 2.67, 2.34], [8.84, 0.62, 3.56], [11.55, 3.07, 4.7], [10.2, 1.03, 5.87], [10.19, 3.48, 7.02], [8.84, 1.44, 8.19], [11.56, 3.89, 9.33], [10.2, 1.84, 10.53], [10.17, 4.32, 11.57], [11.56, 2.48, 12.88], [10.18, 4.32, 14.19], [10.2, 1.84, 15.23], [11.56, 3.89, 16.43], [8.84, 1.44, 17.57], [10.2, 3.48, 18.75], [10.2, 1.03, 19.89], [11.56, 3.07, 21.07], [8.84, 0.62, 22.21], [10.2, 2.67, 23.42], [2.04, 4.4, 12.9]], "top_of_the_easiest_route_A": [[0.68, 2.23, 0.0], [2.04, 0.2, 1.29], [2.04, 0.2, 24.47], [2.04, 6.74, 0.0], [3.4, 4.71, 1.29], [3.4, 4.71, 24.47], [3.4, 2.23, 0.0], [4.76, 0.2, 1.29], [4.76, 0.2, 24.47], [4.76, 6.74, 0.0], [6.12, 4.71, 1.29], [6.12, 4.71, 24.47], [6.12, 2.23, 0.0], [7.48, 0.2, 1.29], [7.48, 0.2, 24.47], [7.48, 6.74, 0.0], [8.84, 4.71, 1.29], [8.84, 4.71, 24.47], [8.84, 2.23, 0.0], [10.2, 0.2, 1.29], [10.2, 0.2, 24.47], [2.04, 2.67, 2.34], [0.67, 0.61, 3.56], [3.38, 3.06, 4.7], [2.03, 1.01, 5.87], [2.03, 3.47, 7.03], [0.66, 1.42, 8.18], [3.4, 3.87, 9.32], [2.03, 1.77, 10.52], [3.54, 2.08, 12.88], [2.1, 1.95, 15.16], [3.44, 3.91, 16.49], [0.71, 1.45, 17.57], [2.06, 3.5, 18.74], [2.05, 1.04, 19.9], [3.41, 3.08, 21.08], [0.69, 0.63, 22.21], [2.04, 2.67, 23.42], [3.4, 7.18, 2.34], [2.03, 5.12, 3.56], [4.74, 7.57, 4.69], [3.38, 5.52, 5.87], [3.38, 7.98, 7.01], [2.02, 5.93, 8.2], [4.73, 8.39, 9.32], [3.42, 6.36, 10.52], [3.38, 8.78, 11.59], [4.75, 6.77, 12.9], [3.45, 8.83, 14.2], [3.46, 6.44, 15.31], [4.8, 8.45, 16.46], [2.05, 5.97, 17.57], [3.42, 8.01, 18.76], [3.41, 5.54, 19.9], [4.77, 7.59, 21.07], [2.05, 5.14, 22.21], [3.4, 7.18, 23.42], [4.76, 2.67, 2.34], [3.39, 0.62, 3.56], [6.1, 3.06, 4.7], [4.74, 1.01, 5.86], [4.75, 3.47, 7.01], [3.38, 1.42, 8.19], [6.08, 3.88, 9.36], [4.74, 1.84, 10.55], [4.75, 4.29, 11.78], [6.15, 2.28, 12.91], [2.96, 4.37, 14.02], [4.78, 1.9, 15.24], [6.12, 3.92, 16.43], [3.42, 1.47, 17.59], [4.78, 3.5, 18.76], [4.77, 1.04, 19.91], [6.13, 3.08, 21.08], [3.41, 0.62, 22.21], [4.76, 2.67, 23.42], [6.12, 7.18, 2.34], [4.75, 5.12, 3.56], [7.47, 7.57, 4.7], [6.1, 5.53, 5.86], [6.09, 7.98, 7.0], [4.74, 5.93, 8.2], [7.44, 8.38, 9.32], [6.09, 6.32, 10.56], [6.07, 8.79, 11.6], [7.44, 6.74, 12.92], [6.13, 8.83, 14.18], [6.13, 6.34, 15.23], [7.49, 8.41, 16.45], [4.8, 5.97, 17.57], [6.14, 8.01, 18.76], [6.14, 5.54, 19.9], [7.5, 7.59, 21.06], [4.77, 5.14, 22.21], [6.13, 7.18, 23.42], [7.47, 2.67, 2.35], [6.11, 0.61, 3.55], [8.82, 3.06, 4.7], [7.46, 1.02, 5.86], [7.45, 3.47, 7.02], [6.09, 1.42, 8.19], [8.8, 3.9, 9.32], [7.44, 1.82, 10.54], [7.45, 4.28, 11.62], [8.86, 2.25, 12.91], [7.47, 4.32, 14.2], [7.48, 1.87, 15.23], [8.87, 3.89, 16.44], [6.14, 1.47, 17.59], [7.5, 3.5, 18.75], [7.49, 1.04, 19.91], [8.84, 3.08, 21.06], [6.13, 0.62, 22.21], [7.48, 2.67, 23.42], [8.84, 7.18, 2.34], [7.47, 5.12, 3.56], [10.19, 7.57, 4.7], [8.82, 5.52, 5.86], [8.8, 7.98, 7.0], [7.45, 5.92, 8.19], [10.13, 8.37, 9.26], [8.82, 6.34, 10.54], [8.71, 8.78, 11.61], [10.1, 6.66, 12.89], [8.84, 8.82, 14.19], [8.87, 6.37, 15.24], [10.23, 8.42, 16.43], [7.51, 5.95, 17.58], [8.86, 8.01, 18.74], [8.86, 5.55, 19.9], [10.22, 7.59, 21.07], [7.49, 5.14, 22.21], [8.84, 7.18, 23.42], [10.19, 2.67, 2.34], [8.83, 0.61, 3.56], [11.54, 3.06, 4.7], [10.18, 1.01, 5.87], [10.17, 3.47, 7.02], [8.8, 1.43, 8.18], [11.53, 3.86, 9.32], [10.13, 1.88, 10.51], [10.16, 4.28, 11.6], [11.59, 2.35, 12.95], [10.22, 4.32, 14.2], [10.23, 1.82, 15.22], [11.59, 3.92, 16.44], [8.85, 1.44, 17.57], [10.21, 3.5, 18.75], [10.21, 1.04, 19.9], [11.57, 3.08, 21.07], [8.85, 0.63, 22.21], [10.2, 2.67, 23.42], [1.89, 4.28, 11.7]]}, "run_times": ["search for forms and paths on the learned potential PET-MAD, 14 runs (107 to 154 atoms): 2 to 2,509 s each on 8 vCPUs (AMD EPYC, Intel Xeon).", "search for forms and paths on the learned potential PET-MAD, 2 runs (153 to 155 atoms): 1,553 to 8,687 s each on 16 vCPUs (AMD EPYC).", "force constants on the learned potential PET-MAD, from which DFT's optimiser starts, 10 runs (153 to 154 atoms): 56 to 243 s each on 8 vCPUs (AMD EPYC, Intel Xeon).", "r²SCAN relaxations of forms, paths and saddles in the DFT code, 11 runs (153 to 154 atoms): 24 to 96 s each on one H100.", "r²SCAN single point, with a search for lower electronic states, in the DFT code, 16 runs (107 to 154 atoms): 40 to 88 s each on one H100.", "PBEsol stresses of the perfect crystal, for its lattice, in the DFT code (1 atoms): 5 s on 16 vCPUs (AMD EPYC).", "PBEsol single point, with a search for lower electronic states, in the DFT code, 4 runs (153 to 154 atoms): 25 to 38 s each on one H100.", "RPBE stresses of the perfect crystal, for its lattice, in the DFT code (1 atoms): 5 s on 16 vCPUs (AMD EPYC).", "RPBE single point, with a search for lower electronic states, in the DFT code, 4 runs (153 to 154 atoms): 26 to 33 s each on one H100.", "r²SCAN single point, with a search for lower electronic states, in the DFT code, 2 runs (108 to 154 atoms): 49 to 67 s each on one H200.", "PBEsol single point, with a search for lower electronic states, in the DFT code (154 atoms): 23 s on one H200.", "RPBE single point, with a search for lower electronic states, in the DFT code (154 atoms): 34 s on one H200.", "r²SCAN relaxations of forms, paths and saddles in the DFT code, 5 runs (107 to 108 atoms): 361 to 1,102 s each on 8 vCPUs (AMD EPYC 9755).", "PBEsol single point, with a search for lower electronic states, in the DFT code, 4 runs (107 to 108 atoms): 184 to 249 s each on 8 vCPUs (AMD EPYC, AMD EPYC 9755).", "RPBE single point, with a search for lower electronic states, in the DFT code, 4 runs (107 to 108 atoms): 229 to 360 s each on 8 vCPUs (AMD EPYC, AMD EPYC 9755)."]}